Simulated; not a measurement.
{"formula": "CuTi2Te4", "space_group": "Fd-3m", "property": "orbital make-up of the electronic states", "method": {"name": "r²SCAN+rVV10, with Löwdin's projections of the states", "program": "our DFT code", "known_error": "In our tests on 61 crystals, our DFT code and VASP agreed within 0.05 eV on a centre and 1 point on a share nine times in ten, but another choice of orbitals often changes a share by 10 to 60% of itself, and typically moves a centre by 0.1 eV, or by 0.3 for an early metal's d and 0.7 for a metal's p."}, "notes": ["Our DFT code projects the states on free atoms' orbitals, made orthogonal by Löwdin's method, and our own script averages over energy, so counts and shares are approximate.", "A shell's centre is the mean energy of the middle 80% of its filled states, over all its element's atoms, and its marks are the means around their 10% and 90% points. Its count includes its share of the bonds, so a formally empty shell has one too.", "Energies are from the Fermi level, and states are counted down to −12 eV, or −17 for Ti 3d, Te 5s and Te 5p. A shell may have gaps between its marks, so its centre is a mean and needn't be a level. Weight in a distant band can pull a mark far out, and the centre too.", "Densities of states are of both spins, and are converged to about 5%, except beside narrow peaks and in dips. Those at the Fermi level are averaged over about 0.1 eV, so beside a steep edge they take in its tail.", "The rest of the states lies in shells that aren't named, such as most elements' outer s, or in no orbital, as between the atoms. Most metals' empty p shells aren't projected on, so their neighbours' counts and shares take in part of that weight.", "These states are calculated without spin–orbit coupling, which would split Te 5p.", "The remaining notes are on the crystal's structure and ground state.", "r²SCAN+rVV10 can give a metal moments that are too large, or that the real one lacks, and can choose the wrong order."], "values": {"filled_shells": {"Cu 3d": {"electrons_per_atom": 9.8, "centre_eV": -2.81, "lower_mark_eV": -3.9, "upper_mark_eV": -1.5}, "Ti 3d": {"electrons_per_atom": 2.8, "centre_eV": -2.18, "lower_mark_eV": -5.5, "upper_mark_eV": -0.2}, "Te 5s": {"electrons_per_atom": 1.8, "centre_eV": -11.52, "lower_mark_eV": -12.2, "upper_mark_eV": -9.5}, "Te 5p": {"electrons_per_atom": 4.5, "centre_eV": -3.15, "lower_mark_eV": -5.0, "upper_mark_eV": -1.3}}, "states_at_the_fermi_level_per_eV_per_atom": 0.5, "mean_states_per_eV_per_atom_in_ranges_from_the_fermi_level": {"−1.5 to 0 eV": 0.53, "−0.3 to 0 eV": 0.46, "0 to 0.3 eV": 0.45, "0 to 1.5 eV": 0.93}, "shares_at_the_fermi_level_percent": {"Ti 3d": 81, "Te 5p": 13, "Cu 3d": 2, "Te 5s": 1, "the rest": 4}, "states_at_the_fermi_level_per_eV_per_atom_of_its_element": {"Cu 3d": 0.053, "Ti 3d": 1.4, "Te 5s": 0.005, "Te 5p": 0.11}}, "structure": {"origin_choice": 2, "cell": {"a": 11.306}, "sites": [["Cu", "8a", 0.125, 0.125, 0.125], ["Ti", "16d", 0.5, 0.5, 0.5], ["Te", "32e", 0.2532, 0.2532, 0.2532]], "relaxed_in": "r²SCAN+rVV10", "starting_structure": "a guess, made by putting other elements into another crystal's structure, and relaxing or resizing it with learned potentials"}, "ground_state": {"method": "r²SCAN+rVV10", "program": "our DFT code", "energy_above_hull_meV_per_atom": 41, "magnetic_order": "ferromagnetic"}, "notes_on_the_results": {"notes": ["Within 1.5 eV of the Fermi level the density of states, per eV and atom and averaged over about 0.1 eV, is highest (1.58) at −1.45 eV. It stays above half of that from −2.93 to −1.27 eV, which reaches beyond those 1.5 eV. Within 1.5 eV of the Fermi level it is lowest (0.26) at −0.35 eV."]}, "run_times": {"this_property": ["Our DFT code, r²SCAN+rVV10 single point with density of states (14 atoms, 6×6×6 k-mesh, 10×10×10 k-mesh for the density of states, spin-polarised): 42 s on 16 vCPUs (AMD EPYC)."]}}